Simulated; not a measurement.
{"formula": "FrPdF5", "space_group": "Imma", "property": "effective masses", "method": {"name": "r²SCAN without spin–orbit coupling or phonons, as the bare bands' conductivity masses, averaged over each edge's carriers at 300 K", "program": "The DFT code and BoltzTraP2 26.3.1"}, "notes": ["A carrier's mass is the harmonic mean over directions.", "The distance to the next band is the least at one k-point, among the states within 0.1 eV of the edge.", "Values are capped at 50 mₑ. A heavier mass is only rough, and the interpolation's noise can make it far too light.", "Coordinates of k are in the reciprocal axes of the conventional cell.", "The remaining notes are on the crystal's structure and ground state.", "Nearly all the compounds of Fr from which the hull is built are copies of like elements' compounds, so a missing competing phase is likelier than usual."], "caution": "Some of these results are doubtful; see the notes after them.", "values": {"electron_mass_mₑ": 1.5, "electron_masses_by_direction_mₑ": {"along a": 0.52, "along c": 12, "along b": 28}, "electron_density_of_states_mass_mₑ": 5.1, "effective_density_of_conduction_states_at_300_K_per_cm3": 2.9e+20, "conduction_bottom_at": "near k = (0, 0, 0.44)", "distance_to_the_next_conduction_band_eV": 1.93, "hole_mass_mₑ": 8.3, "hole_masses_by_direction_mₑ": {"along b": 5.5, "along c": 5.8, "along a": "over 50"}, "hole_density_of_states_mass_mₑ": 10, "effective_density_of_valence_states_at_300_K_per_cm3": 8.2e+20, "valence_top_at": "Γ", "distance_to_the_next_valence_band_eV": 0.04}, "structure": {"cell": {"a": 7.56, "b": 8.652, "c": 8.501}, "sites": [["Fr", "4e", 0, 0.25, 0.7206], ["Pd", "4c", 0.25, 0.25, 0.25], ["F", "4e", 0, 0.25, 0.3191], ["F", "8g", 0.25, 0.0298, 0.25], ["F", "8i", 0.1982, 0.25, 0.0308]], "relaxed_in": "r²SCAN", "starting_structure": "a guess, made by putting other elements into another crystal's structure, with its cell estimated from like compounds, by learned potentials and a fit to DFT's volumes"}, "ground_state": {"method": "r²SCAN", "program": "dft", "energy_above_hull_meV_per_atom": 48, "magnetic_order": "none"}, "notes_on_the_results": {"notes": ["Holes, whose edge lies at Γ: 5.53 mₑ along b, 5.75 along c and 110 along a, with a harmonic mean of 8.25. Their density-of-states mass, with all bands and valleys, is 10.2 mₑ. At the edge's own wavevector, the next band lies 0.29 eV lower. Among the states within 0.1 eV of the edge, that vertical distance falls to about 0.04 eV.", "HSE06 puts the conduction bottom at Γ, so the electrons' masses may differ from these.", "The gap of these bands, 0.45 eV, is well under HSE06's with spin–orbit coupling, 2.07, so their edges may be other states than the real ones, or have other shapes.", "The remaining notes are on the crystal's structure and ground state.", "In r²SCAN, a gap as narrow as this crystal's is often half the real one, or less."], "on_the_method": {"known_error": "We have no test on bands as narrow as its holes', whose masses depend strongly on the functional, and whose real carriers often hop as small polarons."}}, "run_times": {"this_property": ["r²SCAN single point with band energies, 2 runs (14 atoms, 96 k-points): 10 s (bands at 1 k-point) and 13 s (bands at 38 k-points) on 4 vCPUs (AMD EPYC).", "r²SCAN single point with band energies, 4 runs (14 atoms, 96 k-points): from 18 s to 51 s (both of those: bands at 320 k-points) on 16 vCPUs, summing to 2.0 min.", "BoltzTraP2, band interpolation and Boltzmann transport (14 atoms, 7 bands, 491 irreducible k-points): 5 s on 4 vCPUs (AMD EPYC).", "Together these used 34 vCPU-minutes."]}}